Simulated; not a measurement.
{"formula": "GaTi5S8", "space_group": "C2/m", "property": "Bader charges", "method": {"name": "r²SCAN, with Bader's analysis of the density", "program": "our DFT code", "known_error": "In our tests on over 100 crystals, our DFT code's and VASP's mean charges of an element differed by 0.01 e in the median, and by about 0.3 e at most, in perchlorates, where our DFT code's match a calculation with all the electrons."}, "notes": ["Sites are numbered by element in the order of the structure's list, and are given only where an element's atoms differ by 0.05 e or more.", "A Bader charge is not an oxidation state: in a salt it's usually smaller, and in an alloy it also counts how the atoms share the space.", "Our own script averages the atoms' charges, and gives any maximum of the density on a bond between two like atoms of a non-metal or metalloid to those atoms.", "Electrons between the atoms, as in an electride, count as an atom's unless the density has a maximum there.", "The remaining notes are on the crystal's structure and ground state.", "Without a U, r²SCAN can turn an insulating sulfide or selenide with moments into a metal, as r²SCAN did GaV₄S₈ in our tests, though most such metals had no gap in HSE06 either.", "r²SCAN can give a metal moments that are too large, or that the real one lacks, and can choose the wrong order."], "caution": "The crystal's structure or ground state is in some doubt; see the notes after the results.", "values": {"mean_charges_e": {"Ga": 0.68, "Ti": 1.7, "S": -1.15}, "charges_of_unlike_sites_e": {"Ti1": 1.75, "Ti2": 1.71, "Ti3": 1.67, "S1": -1.15, "S2": -1.26, "S3": -1.1, "S4": -1.08}, "mean_basin_volumes_Å3": {"Ga": 24.2, "Ti": 9.2, "S": 23.7}}, "structure": {"cell": {"a": 17.687, "b": 3.427, "c": 8.873, "beta": 104.71}, "sites": [["Ga", "2a", 0, 0, 0], ["Ti", "2d", 0, 0.5, 0.5], ["Ti", "4i", 0.1617, 0, 0.4888], ["Ti", "4i", 0.2071, 0, 0.8513], ["S", "4i", 0.0761, 0, 0.6636], ["S", "4i", 0.2588, 0, 0.3326], ["S", "4i", 0.3394, 0, 0.0037], ["S", "4i", 0.4138, 0, 0.6767]], "relaxed_in": "r²SCAN", "starting_structure": "a guess, made by putting other elements into another crystal's structure, and relaxing or resizing it with learned potentials"}, "ground_state": {"method": "r²SCAN", "program": "our DFT code", "energy_above_hull_meV_per_atom": 78, "magnetic_order": "antiferromagnetic"}, "notes_on_the_results": {"notes": ["The remaining notes are on the crystal's structure and ground state.", "Another structure of this formula, one built by analogy with a form of InTi₅S₈, in space group Cm, lies 7 meV per atom below the crystal."]}, "run_times": {"this_property": ["Our DFT code, r²SCAN single point with Bader charges (28 atoms, 225 k-points, spin-polarised): 2.2 min on 16 vCPUs (Intel Xeon)."]}}